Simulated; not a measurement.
{"film": "amorphous InGaZnO₄ (cooled at 270 K/ps)", "defect": "an added H₂ molecule", "series": "H₂ molecules in amorphous InGaZnO₄ (cooled at 270 K/ps), from site to site", "method": "Plane-wave PAW DFT in our DFT code, at the one k-point (¼, ¼, ¼) and at the film's own fixed lattice. r²SCAN found the structures, with the middle of a smooth cutoff at 330 eV in the searches and then at 540 eV. HSE06, DD-PBE0 and HISS are single points at those structures, at 510 eV. DD-PBE0 has 1/ε∞ = 0.279 of exact exchange, by the film's calculated ε∞, and HISS is a double range-separated hybrid. An even number of electrons was relaxed without spin, and then tested for a lower magnetic state in r²SCAN, but in the hybrids only at saddles with a narrow gap. \"HSE06, relaxed\" is no single point, but has each structure converged again in HSE06. At each charge DFT relaxed starting structures about the site, and for a full shell that stayed there a learned potential proposed more. The lowest form at the site was taken, which needn't be the lowest in the cell. Where hops were searched, it then settled, step by step, into any lower minimum that it reaches with its electrons kept, either over less than 0.2 eV or, if that minimum is no hop away, by a way no higher than its lowest hop. Values are for the settled form unless they say otherwise. Only intact H₂ was searched, and a split pair may lie lower. Its turning is treated as a harmonic vibration, which is crude in a wide void. A hop moves an O or H by over 1.5 Å to another site, or changes what an H is bonded to. It keeps any trapped electrons at every minimum and saddle on its way, and in r²SCAN has a barrier back of at least 0.15 eV. Its barrier is r²SCAN's highest saddle over the start, with no zero-point energy or correction for images. Where it has several, those within 0.1 eV of that one were tested too, and some lower ones, as where its prefactor is large. Its rate adds the waiting time over any of them that lengthens the wait by a quarter or more in some method. An untested one may still be the slowest. A rate is along that one way, and counts no time in any minimum but the start. A hop's end may fall further. A single hop may be undone, so these aren't the activation energies of diffusion. Climbing-image nudged elastic bands (NEBs) ran towards the likeliest neighbouring minima. A saddle was sought at each hump, and any that converged was relaxed down both sides, until saddles, or NEBs with no hump, joined the two ends, or a few rounds had run. The lowest hops found are given, with each sort of end in turn. Rates are from harmonic transition-state theory with quantum modes and no thermal expansion, times Skodje and Truhlar's tunnelling factor for a parabolic barrier. A prefactor is one saddle's rate divided by exp(−barrier/kT), so it includes the zero-point energy, which the barrier leaves out. Every method's rate has r²SCAN's prefactor, in which any other mode within 15 cm⁻¹ of zero counts as 15. The modes are the whole cell's, at the lower cutoff. Structures and charges are r²SCAN's. In, Ga and Zn count as bonded to O within 2.65, 2.35 and 2.5 Å, and to H within 2.45, 2.2 and 2.25. A bond to O is broken or made if it passes that by 0.15 Å on both sides. Coordinates are in Å from the O, the vacant site, the H or the middle of two H.", "film's_making": "The film is modelled by 8 cubic, periodic and stoichiometric cells of 168 atoms, with no surface and no hydrogen of their own. A learned potential cooled each from a melt, at 270 K/ps from 1,900 to 700 K, at no pressure. r²SCAN relaxed the cells to zero pressure, though a cube keeps a shear stress of about 1 GPa, and aged them: it put a vacancy (neutral, and +2) or a proton at each O, or a hydride beside each metal atom, relaxed, undid that and relaxed again, and kept any form that was over 0.04 eV lower with no O–O or metal–metal bond. A wider search can still find lower ones. A sputtered or ALD film isn't made so, and its structure may differ.", "known_errors": "At 34 sites r²SCAN's search was repeated with twice the effort and another seed. Of their 50 lowest barriers, 37 stayed within 0.05 eV. The rest moved by a median of 24%, and three several-fold, mostly as the defect began in another form. At the full cutoff and with opposite finite differences, 12 hops' r²SCAN prefactors moved by 0.08 of a decade (root mean square; 20%), but the harmonic approximation itself wasn't tested. Converged again in cells eight times as large, in r²SCAN at the lower cutoff, 61 barriers moved by 0.10 eV (root mean square; 12% of their mean), and most where the defect rearranges the film widely. Nine more had saddles whose filled level lay over r²SCAN's conduction edge or within 0.3 eV of it, and at least four of those ionised. Even with their electrons kept at the defect, the nine fell by 25% on average (17% in HSE06 at those structures), and two by over 75%. At the same structures, 31 r²SCAN barriers differed in VASP by 0.05 eV (root mean square; 6%). Against the RPA at the same structures, 36 barriers of defects with H were on average 12% lower in r²SCAN, and 7 to 8% in HSE06 and DD-PBE0, while HISS's scattered by 12%. For 24 of bare vacancies, the root mean square difference was 5% in HSE06 and DD-PBE0, 10% in r²SCAN and 14% in HISS.", "lab_check": "We found no measured barrier or rate that is known to be this defect's, so these values are unchecked. Models of films' anneals and transistors' drift that were built on like calculations have missed their tests against measurements.", "cell": {"atoms": "In24 Ga24 Zn24 O96", "side_Å": 12.91, "film's_density_g/cm³": 5.75}, "site": "cell 6, site 97, an O that was chosen beside its cell's widest void", "charges": [{"charge": "0", "start": {"hydrogen_is": "H₂", "hydrogen": [{"nearest_O_Å": 2.04, "other_H_Å": 0.75, "Bader_charge_e": 0.05}, {"nearest_O_Å": 2.359, "other_H_Å": 0.75, "Bader_charge_e": -0.07}]}, "search": "33 relaxations at neighbouring places, 28 NEBs and 43 saddles", "hops": [{"hop": "H₂ moves to another place", "saddles_on_the_way": 2, "H_moves_Å": [1.96, 3.12], "film's_change": {"furthest_move": "O by 0.94 Å", "move_over_0.5_Å": "1 O and 1 In", "bonds_broken": "1 In–O", "bonds_made": "2 In–O"}, "saddle": {"its_unstable_mode_moves_most": "H", "hydrogen": [{"nearest_O_Å": 1.824, "other_H_Å": 0.759, "Bader_charge_e": 0.07}, {"nearest_O_Å": 2.062, "its_metals": "Zn at 2.22 Å (3 O)", "other_H_Å": 0.759, "Bader_charge_e": -0.09}], "atoms_within_3.5_Å_of_the_moving_H_xyz": "H 0.00 0.00 0.00; H 0.64 -0.23 0.33; O -1.94 -0.50 -0.50; Zn -0.73 -1.94 -0.77; O 2.27 -0.38 1.13; O 1.55 1.91 -1.05; In -2.16 -0.28 1.70; O -1.14 2.53 -0.15; In -1.85 1.39 -1.92; O -0.20 0.74 -3.11; Ga 0.49 3.29 -0.51; O -0.77 -0.97 3.15; In 3.13 1.36 0.11; O 0.29 -3.48 -0.12", "imaginary_wavenumber_cm⁻¹": 245}, "end": {"hydrogen_is": "H₂", "hydrogen": [{"nearest_O_Å": 1.967, "its_metals": "Zn at 2.20 Å (3 O)", "other_H_Å": 0.756, "Bader_charge_e": 0.06}, {"nearest_O_Å": 2.391, "its_metals": "Zn at 2.07 Å (3 O)", "other_H_Å": 0.756, "Bader_charge_e": -0.08}]}, "end_over_the_start_eV": {"r²SCAN": 0.09, "HSE06": 0.12, "DD-PBE0": 0.13, "HISS": 0.17, "HSE06, relaxed": 0.13}, "barrier_eV": {"r²SCAN": 0.25, "HSE06": 0.25, "DD-PBE0": 0.26, "HISS": 0.31, "HSE06, relaxed": 0.26}, "barrier's_range_across_methods": {"eV": 0.05, "percent_of_their_mean": 20}, "zero-point_change_eV": 0.0, "rates": {"100 °C": {"prefactor_THz": 1.3, "log10_of_the_rate_per_second": {"r²SCAN": 8.7, "HSE06": 8.7, "DD-PBE0": 8.6, "HISS": 8.0, "HSE06, relaxed": 8.5}, "range_in_decades": 0.7, "H's_rate_over_D's": 1.4}, "250 °C": {"prefactor_THz": 1.2, "log10_of_the_rate_per_second": {"r²SCAN": 9.7, "HSE06": 9.7, "DD-PBE0": 9.6, "HISS": 9.1, "HSE06, relaxed": 9.5}, "range_in_decades": 0.5, "H's_rate_over_D's": 1.4}, "400 °C": {"prefactor_THz": 1.2, "log10_of_the_rate_per_second": {"r²SCAN": 10.2, "HSE06": 10.2, "DD-PBE0": 10.1, "HISS": 9.8, "HSE06, relaxed": 10.1}, "range_in_decades": 0.4, "H's_rate_over_D's": 1.4}}}, {"hop": "from H₂ to one H on metal and a hydroxyl", "saddles_on_the_way": 2, "H_moves_Å": [1.47, 1.94], "film's_change": {"furthest_move": "O by 0.86 Å", "move_over_0.5_Å": "2 O and 2 In", "bonds_broken": "2 In–O", "bonds_made": "3 In–O"}, "saddle": {"its_unstable_mode_moves_most": "H", "hydrogen": [{"nearest_O_Å": 1.353, "next_O_Å": 2.83, "between_those_O_Å": 3.11, "nearest_O's_metals": "Ga at 1.92 Å (4 O), In at 2.29 Å (5 O), In at 2.32 Å (6 O)", "other_H_Å": 0.891, "Bader_charge_e": 0.34}, {"nearest_O_Å": 2.233, "its_metals": "In at 2.03 Å (5 O)", "other_H_Å": 0.891, "Bader_charge_e": -0.36}], "atoms_within_3.5_Å_of_the_moving_H_xyz": "H 0.00 0.00 0.00; H -0.85 0.26 0.11; O 1.30 -0.36 0.11; In 0.65 -0.90 2.28; In -2.72 -0.19 0.73; O 0.76 1.91 -1.95; In 2.38 1.42 -0.84; Zn -1.44 -1.93 -1.73; Ga 2.42 -1.56 -0.88; O -2.58 -0.45 -1.50; O -1.62 -0.96 2.42; O 0.56 1.20 2.87; O -1.90 2.62 -1.07", "imaginary_wavenumber_cm⁻¹": 535}, "end": {"hydrogen_is": "one H on metal and a hydroxyl", "hydrogen": [{"nearest_O_Å": 0.967, "next_O_Å": 2.82, "between_those_O_Å": 2.95, "nearest_O's_metals": "Ga at 1.93 Å (4 O), In at 2.16 Å (5 O)", "other_H_Å": 1.653, "Bader_charge_e": 0.58}, {"nearest_O_Å": 2.402, "its_metals": "In at 1.91 Å (5 O), In at 2.18 Å (5 O)", "other_H_Å": 1.653, "Bader_charge_e": -0.47}]}, "end_over_the_start_eV": {"r²SCAN": -0.29, "HSE06": -0.43, "DD-PBE0": -0.45, "HISS": -0.47}, "barrier_eV": {"r²SCAN": 0.27, "HSE06": 0.32, "DD-PBE0": 0.34, "HISS": 0.46, "HSE06, relaxed": 0.34}, "barrier's_range_across_methods": {"eV": 0.19, "percent_of_their_mean": 56}, "zero-point_change_eV": -0.04, "rates": {"100 °C": {"prefactor_THz": 2.1, "log10_of_the_rate_per_second": {"r²SCAN": 8.7, "HSE06": 8.0, "DD-PBE0": 7.7, "HISS": 6.1, "HSE06, relaxed": 7.7}, "range_in_decades": 2.6, "H's_rate_over_D's": 2.3}, "250 °C": {"prefactor_THz": 1.1, "log10_of_the_rate_per_second": {"r²SCAN": 9.5, "HSE06": 9.0, "DD-PBE0": 8.7, "HISS": 7.6, "HSE06, relaxed": 8.8}, "range_in_decades": 1.9, "H's_rate_over_D's": 2.0}, "400 °C": {"prefactor_THz": 0.74, "log10_of_the_rate_per_second": {"r²SCAN": 9.9, "HSE06": 9.5, "DD-PBE0": 9.3, "HISS": 8.4, "HSE06, relaxed": 9.3}, "range_in_decades": 1.5, "H's_rate_over_D's": 1.9}}, "notes": ["At the end, relaxing in HSE06 led to another structure, with a move of 0.8 Å, so that has no value."]}, {"hop": "from H₂ to one H on metal and a hydroxyl", "saddles_on_the_way": 2, "H_moves_Å": [3.34, 1.19], "film's_change": {"furthest_move": "O by 0.92 Å", "move_over_0.5_Å": "1 O, 1 Zn and 1 In", "bonds_broken": "1 In–O and 1 Zn–O", "bonds_made": "3 In–O"}, "saddle": {"its_unstable_mode_moves_most": "H", "hydrogen": [{"nearest_O_Å": 1.329, "next_O_Å": 2.31, "between_those_O_Å": 2.79, "nearest_O's_metals": "Zn at 1.96 Å (4 O), Zn at 1.97 Å (4 O), In at 2.16 Å (6 O)", "its_metals": "Zn at 2.07 Å (4 O)", "other_H_Å": 0.929, "Bader_charge_e": 0.35}, {"nearest_O_Å": 2.243, "its_metals": "Ga at 1.91 Å (4 O)", "other_H_Å": 0.929, "Bader_charge_e": -0.4}], "atoms_within_3.5_Å_of_the_moving_H_xyz": "H 0.00 0.00 0.00; H -0.26 -0.65 -0.60; O 0.20 0.77 1.06; Zn -1.21 -0.48 1.61; O 0.64 1.55 -1.58; Ga -0.57 0.20 -2.29; Zn 1.62 -0.44 1.69; O 2.49 -0.70 -0.08; In -0.33 2.64 0.12; O 0.26 -1.87 1.92; O -2.42 1.52 0.33; In 1.91 -1.73 -1.73; In 2.70 1.39 -0.73; O -2.29 -0.43 -2.09; O 0.46 -1.13 -2.99; Zn -3.25 -0.13 -0.42; O -2.88 -1.45 0.98", "imaginary_wavenumber_cm⁻¹": 723}, "end": {"hydrogen_is": "one H on metal and a hydroxyl", "hydrogen": [{"nearest_O_Å": 0.974, "next_O_Å": 1.93, "between_those_O_Å": 2.74, "nearest_O's_metals": "Zn at 2.02 Å (4 O), Zn at 2.12 Å (3 O), In at 2.29 Å (6 O)", "other_H_Å": 1.971, "Bader_charge_e": 0.56}, {"nearest_O_Å": 2.508, "its_metals": "Zn at 1.66 Å (3 O), Ga at 1.88 Å (4 O)", "other_H_Å": 1.971, "Bader_charge_e": -0.48}]}, "end_over_the_start_eV": {"r²SCAN": 0.07, "HSE06": 0.01, "DD-PBE0": 0.02, "HISS": 0.11, "HSE06, relaxed": 0.01}, "barrier_eV": {"r²SCAN": 0.52, "HSE06": 0.56, "DD-PBE0": 0.58, "HISS": 0.71, "HSE06, relaxed": 0.57}, "barrier's_range_across_methods": {"eV": 0.2, "percent_of_their_mean": 33}, "zero-point_change_eV": -0.02, "rates": {"100 °C": {"prefactor_THz": 1.7, "log10_of_the_rate_per_second": {"r²SCAN": 5.3, "HSE06": 4.7, "DD-PBE0": 4.4, "HISS": 2.6, "HSE06, relaxed": 4.5}, "range_in_decades": 2.6, "H's_rate_over_D's": 2.2}, "250 °C": {"prefactor_THz": 0.92, "log10_of_the_rate_per_second": {"r²SCAN": 7.0, "HSE06": 6.6, "DD-PBE0": 6.4, "HISS": 5.1, "HSE06, relaxed": 6.5}, "range_in_decades": 1.9, "H's_rate_over_D's": 2.1}, "400 °C": {"prefactor_THz": 0.62, "log10_of_the_rate_per_second": {"r²SCAN": 7.9, "HSE06": 7.6, "DD-PBE0": 7.5, "HISS": 6.5, "HSE06, relaxed": 7.5}, "range_in_decades": 1.5, "H's_rate_over_D's": 1.9}}}]}], "note_on_the_runs": "A run of rough relaxations has up to four, with the time of all and the steps of the longest.", "run_times": ["rough r²SCAN relaxations of a search, in our DFT code, 9 runs (170 atoms): 92 to 494 s each on 8 vCPUs (AMD EPYC, Intel Xeon).", "rough r²SCAN bands, with their saddles and descents, in our DFT code, 28 runs (170 atoms): 234 to 2,159 s each on 8 vCPUs (AMD EPYC, Intel Xeon).", "r²SCAN saddle search and single point, in our DFT code, 3 runs (170 atoms): 304 to 367 s each on 8 vCPUs (AMD EPYC).", "single points in HSE06, DD-PBE0, HISS, with the search for lower states, in our DFT code, 6 runs (170 atoms): 44 to 71 s each on one H200.", "HSE06 saddle search and single point, in our DFT code, 3 runs (170 atoms): 28 to 31 s each on one H200.", "r²SCAN relaxation and single point, in our DFT code, 3 runs (170 atoms): 243 to 328 s each on 8 vCPUs (AMD EPYC).", "HSE06 relaxation and single point, in our DFT code, 2 runs (170 atoms): 23 to 28 s each on one H100.", "the whole cell's rough r²SCAN force constants, by finite differences, in our DFT code, 4 runs (170 atoms): 170 to 181 s each on one H200.", "HSE06 relaxation and single point, in our DFT code (170 atoms): 26 s on one H200."]}